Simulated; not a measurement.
{"formula": "Ra2ThO4", "space_group": "Pbam", "property": "orbital make-up of the electronic states", "method": {"name": "r²SCAN, with Löwdin's projections of the states", "program": "our DFT code", "known_error": "In our tests on 61 crystals, our DFT code and VASP agreed within 0.05 eV on a centre and 1 point on a share nine times in ten, but another choice of orbitals often changes a share by 10 to 60% of itself, and typically moves a centre by 0.1 eV, or by 0.3 for an early metal's d and 0.7 for a metal's p."}, "notes": ["Our DFT code projects the states on free atoms' orbitals, made orthogonal by Löwdin's method, and our own script averages over energy, so counts and shares are approximate.", "A shell's centre is the mean energy of the middle 80% of its filled states, over all its element's atoms, and its marks are the means around their 10% and 90% points. Its count includes its share of the bonds, so a formally empty shell has one too.", "What a shell has below the lowest energy that is counted, as in the 2s bands of N, O and F, is left out, so its count can be short.", "Energies are from the valence-band top, and states are counted down to −12 eV. A shell may have gaps between its marks, so its centre is a mean and needn't be a level. Weight in a distant band can pull a mark far out, and the centre too.", "The shares of the highest filled and the lowest empty state are means over any states that are degenerate with them. Those within 0.3 eV can differ, since a flatter band nearby can outweigh that state.", "In reality the 5f states of Th are much changed by spin–orbit coupling and by correlation, which are left out, so their figures are only a rough guide.", "The empty d shell of Ra is projected on for the shares, and not for the counts.", "The d shells of Ra and Th are wide enough to take in part of the neighbours' states, so their weight in the filled states can be too high.", "The f shell of Th is empty in the free atom, so its count is mixed in from other states, and its weight in the filled states depends much on the projection.", "These states are calculated without spin–orbit coupling, which would split Th 5f and Th 6d.", "The remaining notes are on the crystal's structure and ground state.", "Nearly all the compounds of Ra from which the hull is built are copies of like elements' compounds, so a missing competing phase is likelier than usual.", "The gap in r²SCAN is typically 20 to 30% too narrow, by our tests.", "With spin–orbit coupling a gap in r²SCAN is usually too narrow, so it needn't be nearer the real one than the gap without."], "caution": "Some of these results are doubtful; see the notes after them.", "structure": {"cell": {"a": 6.662, "b": 11.376, "c": 3.789}, "sites": [["Ra", "4g", 0.0545, 0.3223, 0], ["Th", "2b", 0, 0, 0.5], ["O", "4g", 0.2084, 0.043, 0], ["O", "4h", 0.1372, 0.8164, 0.5]], "relaxed_in": "r²SCAN", "starting_structure": "a guess, made by putting other elements into another crystal's structure, with its cell estimated from like compounds, by learned potentials and a fit to DFT's volumes"}, "values": {"filled_shells": {"Th 6d": {"electrons_per_atom": 1.5, "centre_eV": -1.87, "lower_mark_eV": -3.5, "upper_mark_eV": -0.9}, "Th 5f": {"electrons_per_atom": 0.7, "centre_eV": -0.85, "lower_mark_eV": -1.8, "upper_mark_eV": -0.2}, "O 2p": {"electrons_per_atom": 5.1, "centre_eV": -1.17, "lower_mark_eV": -2.2, "upper_mark_eV": -0.3}}, "shares_within_0.3_eV_of_the_valence_band_top_percent": {"O 2p": 82, "Th 5f": 5, "Ra 6d": 4, "the rest": 9}, "shares_within_0.3_eV_of_the_conduction_band_bottom_percent": {"Ra 6d": 29, "Th 6d": 9, "O 2p": 7, "Th 5f": 1, "the rest": 54}, "shares_of_the_highest_filled_state_percent": {"O 2p": 86, "Th 5f": 4, "Ra 6d": 1, "the rest": 9}, "shares_of_the_lowest_empty_state_percent": {"Ra 6d": 24, "Th 6d": 8, "O 2p": 5, "the rest": 62}}, "ground_state": {"method": "r²SCAN", "program": "our DFT code", "energy_above_hull_meV_per_atom": 2, "magnetic_order": "none"}, "notes_on_the_results": {"notes": ["The rest of the states lies in shells that aren't named, such as most elements' outer s, or in no orbital, as between the atoms. At the conduction-band bottom it is so large that the named shells are a poor description. Most metals' empty p shells aren't projected on, so their neighbours' counts and shares take in part of that weight."]}, "run_times": {"this_property": ["Our DFT code, r²SCAN single point with density of states, 2 runs (14 atoms, 84 k-points, 675-point k-mesh for the density of states): 18 to 46 s each on 16 vCPUs.", "Of these, the runs added for the analysis of the shells (methods run: r²SCAN) used 4.8 vCPU-minutes.", "Of these, the runs added for the analysis of the band edges (methods run: r²SCAN) used 12 vCPU-minutes.", "A calculation may also rest on runs that weren't added for it."]}}